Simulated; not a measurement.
{"material": "Pm-3m NiAl(110) on Fm-3m Mg₂Sn(111)", "family": "metals on semiconductors and insulators", "design": {"substrate": "Mg2Sn", "film": "NiAl", "fit": 1}, "method": "One abrupt interface between two stoichiometric slabs in vacuum, at 0 K, with the film strained to the substrate. Each crystal was relaxed beforehand in r²SCAN+rVV10 in VASP. The learned potential PET-MAD ranked its faces and endings, and with D3 chose the arrangement, and but for a ferromagnet set the film's thinning and inner displacements and each slab's far face, which DFT holds as they are. r²SCAN+rVV10 in our DFT code (PAW, 480 eV, dipole correction) relaxed up to 6 Å on each side of the interface, and the same atoms of each slab alone, for up to three pairs of endings. The values are those of the pair with the highest work of separation less what its two cuts cost in the potential. Band edges are those of the unstrained bulk crystals in HSE06, plus any spin–orbit shift from r²SCAN in VASP, lined up by the atoms' potentials in each slab's middle, and followed to the interface along any field there.", "check_against_measurements": {"summary": "The barriers were compared with published measurements on 249 pairs, whatever face was measured and with a pair's two barriers related by its measured gap, and were 0.45 eV off for electrons and 0.53 for holes (root mean square), with the largest misses on wide gaps. Their differences between two substrates under one metal beat predicting none, though for electrons only narrowly without the gaps of over 5 eV, but those between two metals on one substrate didn't: they were 0.44 eV off against 0.38, though 70% of those measured at 0.2 eV or more had the right sign. The works were compared with those of 62 pairs, mostly from liquid drops on ceramics or glass and then raised by 28% (the median by which the solid metals' calculated surface energies exceed their liquids' measured surface tensions), and were 0.76 J/m² too high on average, most of all on nitrides, SiC and diamond, and their differences were worse than predicting none (1.04 against 0.54 J/m²). The dipole is unchecked. Where two metals' barriers were calculated to differ by 0.65 eV or more, the measured difference was typically a third of that, so a ranking of metals is the calculation's, and may not hold in real contacts. The 25 electron barriers that were calculated at 0.6 eV or less, with 1.5 eV or more for holes, were 0.5 eV too low on average. About a fifth of the library was added after this comparison: most of its magnets, ordered alloys and semimetals, every crystal of over 24 atoms, and those with Pr, Nd or a noble gas. Eleven electron barriers with those metals, seven of them Cr's, were then 0.77 eV off, or 0.43 without Cr on BN, which was 2.2 eV too low. Three more were stopped unfinished.", "properties": {"electron barrier": {"bar": "missed, with an error in a change of substrate of 0.63 eV, against a bar of 0.40 and 1.31 for predicting no change", "least_change_taken_as_resolved": "0.65 eV"}, "hole barrier": {"bar": "missed, with an error in a change of substrate of 0.80 eV, against a bar of 0.40 and 1.71 for predicting no change", "least_change_taken_as_resolved": "0.8 eV"}}, "failed": {"a barrier's change between two metals on one substrate": "an error of 0.44 eV, against a bar of 0.40 and 0.38 for predicting no change", "work of separation": "an error in a change of 1.04 J/m², against a bar of 0.45 and 0.54 for predicting no change"}}, "known_limit": "Against measurements of liquid metals on crystals with a gap, this method's works of separation did worse than predicting no change. They are those of ideal, clean faces, and can be many times the measured ones, above all on diamond, SiC and nitrides. Our DFT code often warns that a k-mesh, which is shifted off Γ, lacks the crystal's symmetry. For 107 bulk crystals with that warning, the HSE06 gaps were within 0.1 eV of VASP's. Its effect on the slabs is untested.", "warnings": ["Nothing tests whether the two crystals would react, or whether this interface could be grown. Other faces, endings or oxygen contents can give very different values."], "caution": "Some of these results are doubtful; see the notes after them.", "substrate": {"formula": "Mg2Sn", "space_group": "Fm-3m", "lattice_lengths_A": [6.737, 6.737, 6.737], "face": "(111)", "cells_in_the_ending": 1, "outer_planes_before_relaxing": "Mg, Sn at 1.0 Å, Mg at 1.9 Å", "hse06_gap_eV": 0.04, "spin_orbit_coupling_included": true, "bare_ionisation_energy_eV": 3.21, "bare_electron_affinity_eV": 3.17}, "film": {"formula": "NiAl", "space_group": "Pm-3m", "lattice_lengths_A": [2.857, 2.857, 2.857], "face": "(110)", "cells_in_the_ending": 1, "outer_planes_before_relaxing": "NiAl, NiAl at 2.0 Å", "bare_work_function_eV": 4.91}, "fit": "10 cells of NiAl(110) on 6 of Mg₂Sn(111), with [1-13] along [10-1], in 117.9 Å² and 228 atoms; the film is strained by +2.1% and +0.0% in the plane and −0.5% along its normal", "values": {"electron_barrier_eV": -0.13, "hole_barrier_eV": 0.17, "work_of_separation_J_per_m2": 1.33, "shortest_distance_across_A": 2.51, "interface_dipole_eV": 1.88}, "standard_errors": {"electron_barrier_eV": 0.2, "hole_barrier_eV": 0.2}, "definitions": {"electron_barrier_eV": "The substrate's conduction edge less the Fermi level.", "hole_barrier_eV": "The Fermi level less the substrate's valence edge.", "work_of_separation_J_per_m2": "The energy to part the interface into two relaxed slabs, with the film still strained.", "shortest_distance_across_A": "The shortest distance between an atom of the substrate and one of the film.", "interface_dipole_eV": "How far joining raises the film's levels against the substrate's, from where a common vacuum level puts them.", "standard_errors": "Rough allowances for tied endings, a field in a slab or charge in r²SCAN's bands. They aren't statistical, and leave out the method's own error."}, "search": ["the learned potential PET-MAD, with D3's dispersion, relaxed 32 placings, and has a work of separation of 1.29 J/m² for this one", "Mg₂Sn ends, before relaxing and in one cell of its face, in Mg, Sn at 1.0 Å, Mg at 1.9 Å", "NiAl ends, before relaxing and in one cell of its face, in NiAl, NiAl at 2.0 Å"], "other_endings": [], "bonding": "shortest distance across 2.51 Å (Ni–Mg, the film's atom first); contacts within 1.17 times their covalent radii and 0.7 Å of both atoms' shortest: Ni–Mg 8.5 per nm² at 2.51–3.07 Å, Al–Mg 7.6 per nm² at 2.73–3.00 Å, Ni–Sn 5.1 per nm² at 2.83–3.06 Å", "structure": {"cell_A": [[-9.528, 0.0, 0.0], [2.382, -12.377, 0.0], [0.0, 0.0, 48.0]], "symbols": "Mg Sn Mg Mg Sn Mg Mg Sn Mg Mg Sn Mg Mg Sn Mg Mg Sn Mg Mg Sn Mg Mg Sn Mg Mg Sn Mg Mg Sn Mg Mg Sn Mg Mg Sn Mg Mg Sn Mg Mg Sn Mg Mg Sn Mg Mg Sn Mg Mg Sn Mg Mg Sn Mg Mg Sn Mg Mg Sn Mg Mg Sn Mg Mg Sn Mg Mg Sn Mg Mg Sn Mg Mg Sn Mg Mg Sn Mg Mg Sn Mg Mg Sn Mg Mg Sn Mg Mg Sn Mg Mg Sn Mg Mg Sn Mg Mg Sn Mg Mg Sn Mg Mg Sn Mg Mg Sn Mg Ni Al Ni Al Ni Al Ni Al Ni Al Ni Al Ni Al Ni Al Ni Al Ni Al Ni Al Ni Al Ni Al Ni Al Ni Al Ni Al Ni Al Ni Al Ni Al Ni Al Ni Al Ni Al Ni Al Ni Al Ni Al Ni Al Ni Al Ni Al Ni Al Ni Al Ni Al Ni Al Ni Al Ni Al Ni Al Ni Al Ni Al Ni Al Ni Al Ni Al Ni Al Ni Al Ni Al Ni Al Ni Al Ni Al Ni Al Ni Al Ni Al Ni Al Ni Al Ni Al Ni Al Ni Al Ni Al Ni Al Ni Al Ni Al Ni Al Ni Al", "substrate_atoms": 108, "positions_from_the_learned_potential_A": [[-4.76, -8.25, 7.35], [-2.38, -6.88, 8.01], [-4.76, -5.5, 9.09], [-2.38, -6.88, 10.98], [-4.76, -5.5, 11.98], [-4.76, -8.25, 12.96], [-4.76, -5.5, 14.9], [-4.76, -8.25, 15.87], [-2.38, -6.88, 16.85], [-4.76, -8.25, 18.79], [-2.38, -6.88, 19.76], [-4.76, -5.5, 20.74], [-2.38, -6.88, 22.68], [-4.76, -5.5, 23.65], [-4.75, -8.25, 24.68], [-4.72, -5.54, 26.59], [-4.61, -8.25, 27.96], [-2.05, -6.94, 28.43], [-7.14, -4.13, 7.35], [-4.76, -2.75, 8.01], [-7.14, -1.38, 9.09], [-4.76, -2.75, 10.98], [-7.15, -1.38, 11.98], [-7.15, -4.13, 12.96], [-7.15, -1.38, 14.9], [-7.15, -4.13, 15.87], [-4.76, -2.75, 16.85], [-7.15, -4.13, 18.79], [-4.76, -2.75, 19.76], [-7.15, -1.38, 20.74], [-4.76, -2.75, 22.68], [-7.15, -1.38, 23.65], [-7.14, -4.13, 24.66], [-7.15, -1.39, 26.59], [-7.22, -4.13, 27.7], [-4.7, -2.99, 28.34], [0.0, -8.25, 7.35], [-7.15, -6.88, 8.01], [0.0, -5.5, 9.09], [-7.14, -6.88, 10.98], [0.0, -5.5, 11.98], [-0.0, -8.25, 12.96], [0.0, -5.5, 14.9], [-0.0, -8.25, 15.87], [-7.15, -6.88, 16.85], [-0.0, -8.25, 18.79], [-7.15, -6.88, 19.76], [0.0, -5.5, 20.74], [-7.15, -6.88, 22.68], [0.0, -5.5, 23.65], [0.01, -8.25, 24.53], [0.02, -5.48, 26.5], [0.1, -8.27, 27.35], [-7.13, -6.88, 28.26], [-2.38, -4.13, 7.35], [-0.0, -2.75, 8.01], [-2.38, -1.38, 9.09], [0.0, -2.75, 10.98], [-2.38, -1.38, 11.98], [-2.38, -4.13, 12.96], [-2.38, -1.38, 14.9], [-2.38, -4.13, 15.87], [-0.0, -2.75, 16.85], [-2.38, -4.13, 18.79], [0.0, -2.75, 19.76], [-2.38, -1.38, 20.74], [0.0, -2.75, 22.68], [-2.38, -1.38, 23.65], [-2.38, -4.12, 24.63], [-2.48, -1.36, 26.55], [-2.3, -4.16, 27.58], [-0.14, -2.46, 28.43], [-4.76, -0.0, 7.35], [-0.0, -11.0, 8.01], [-2.38, -9.63, 9.09], [0.0, -11.0, 10.98], [-2.38, -9.63, 11.98], [-2.38, -12.38, 12.96], [-2.38, -9.63, 14.9], [-2.38, -12.38, 15.87], [-0.0, -11.0, 16.85], [-2.38, -12.38, 18.79], [0.0, -11.0, 19.76], [-2.38, -9.63, 20.74], [0.0, -11.0, 22.68], [-2.38, -9.63, 23.65], [-4.78, -0.0, 24.7], [-2.34, -9.69, 26.6], [-4.78, -0.03, 28.02], [0.13, -10.88, 28.46], [-9.53, -0.0, 7.35], [-4.76, -11.0, 8.01], [-7.14, -9.63, 9.09], [-4.76, -11.0, 10.98], [-7.15, -9.63, 11.98], [0.0, 0.0, 12.96], [-7.15, -9.63, 14.9], [0.0, 0.0, 15.87], [-4.76, -11.0, 16.85], [0.0, 0.0, 18.79], [-4.76, -11.0, 19.76], [-7.15, -9.63, 20.74], [-4.76, -11.0, 22.68], [-7.15, -9.63, 23.65], [2.38, -12.37, 24.5], [-7.06, -9.59, 26.49], [2.31, -12.33, 27.29], [-4.93, -11.09, 28.28], [0.28, -8.42, 40.51], [-0.2, -10.9, 40.65], [1.11, -10.28, 38.56], [-1.03, -9.04, 38.61], [0.28, -8.42, 36.6], [-0.2, -10.9, 36.59], [1.12, -10.28, 34.59], [-1.04, -9.04, 34.61], [0.26, -8.44, 32.63], [-0.23, -10.92, 32.63], [1.07, -10.31, 30.79], [-1.02, -9.03, 30.54], [-1.39, -4.71, 40.51], [-1.86, -7.18, 40.65], [-0.55, -6.56, 38.56], [-2.7, -5.33, 38.61], [-1.39, -4.71, 36.6], [-1.86, -7.18, 36.59], [-0.55, -6.57, 34.59], [-2.7, -5.33, 34.61], [-1.4, -4.72, 32.63], [-1.88, -7.19, 32.6], [-0.59, -6.59, 30.7], [-2.72, -5.29, 30.59], [-3.05, -0.99, 40.51], [-3.53, -3.47, 40.65], [-2.22, -2.85, 38.56], [-4.37, -1.61, 38.61], [-3.06, -0.99, 36.6], [-3.53, -3.47, 36.59], [-2.23, -2.86, 34.59], [-4.37, -1.61, 34.6], [-3.06, -0.98, 32.63], [-3.51, -3.45, 32.59], [-2.19, -2.87, 30.48], [-4.35, -1.58, 30.66], [-2.34, -9.66, 40.51], [-2.82, -12.13, 40.65], [-1.51, -11.51, 38.56], [-3.65, -10.28, 38.61], [-2.34, -9.66, 36.6], [-2.82, -12.13, 36.59], [-1.52, -11.51, 34.6], [-3.65, -10.27, 34.6], [-2.34, -9.65, 32.61], [-2.81, -12.13, 32.56], [-1.45, -11.5, 30.54], [-3.6, -10.24, 30.64], [-4.01, -5.94, 40.51], [-4.48, -8.42, 40.65], [-3.17, -7.8, 38.56], [-5.32, -6.56, 38.61], [-4.01, -5.94, 36.6], [-4.48, -8.42, 36.59], [-3.19, -7.8, 34.59], [-5.32, -6.56, 34.6], [-4.02, -5.94, 32.6], [-4.5, -8.42, 32.55], [-3.15, -7.77, 30.6], [-5.29, -6.53, 30.58], [-5.68, -2.23, 40.51], [-6.15, -4.71, 40.65], [-4.84, -4.09, 38.56], [-6.99, -2.85, 38.61], [-5.68, -2.23, 36.6], [-6.15, -4.71, 36.59], [-4.84, -4.09, 34.59], [-6.98, -2.85, 34.6], [-5.68, -2.23, 32.61], [-6.18, -4.71, 32.57], [-4.85, -4.03, 30.72], [-7.0, -2.82, 30.51], [-4.96, -10.89, 40.51], [-7.82, -0.99, 40.65], [-6.51, -0.37, 38.56], [-6.27, -11.52, 38.61], [-4.96, -10.89, 36.6], [-7.82, -0.99, 36.59], [-6.5, -0.38, 34.59], [-6.26, -11.51, 34.6], [-4.94, -10.88, 32.62], [-7.78, -0.97, 32.58], [-6.5, -0.28, 30.52], [-6.34, -11.54, 30.62], [-6.63, -7.18, 40.51], [-7.1, -9.66, 40.65], [-5.79, -9.04, 38.56], [-7.94, -7.8, 38.61], [-6.63, -7.18, 36.6], [-7.1, -9.66, 36.59], [-5.79, -9.04, 34.59], [-7.93, -7.8, 34.59], [-6.6, -7.18, 32.62], [-7.06, -9.65, 32.58], [-5.78, -9.06, 30.45], [-7.97, -7.86, 30.68], [-8.3, -3.47, 40.51], [0.76, -5.94, 40.65], [-7.46, -5.33, 38.56], [-0.08, -4.09, 38.61], [-8.3, -3.47, 36.6], [0.76, -5.94, 36.59], [-7.46, -5.32, 34.58], [-0.07, -4.09, 34.6], [-8.27, -3.47, 32.62], [0.78, -5.95, 32.58], [-7.44, -5.37, 30.48], [-0.07, -4.15, 30.67], [1.95, -12.13, 40.51], [-0.91, -2.23, 40.65], [-9.13, -1.61, 38.56], [-1.75, -0.38, 38.61], [1.95, -12.13, 36.6], [-0.91, -2.23, 36.59], [-9.13, -1.6, 34.59], [-1.75, -0.38, 34.61], [1.95, -12.16, 32.63], [-0.95, -2.27, 32.6], [-9.14, -1.66, 30.76], [-1.71, -0.42, 30.6]], "relaxed_positions_A": [[-4.76, -8.25, 7.35], [-2.38, -6.88, 8.01], [-4.76, -5.5, 9.09], [-2.38, -6.88, 10.98], [-4.76, -5.5, 11.98], [-4.76, -8.25, 12.96], [-4.76, -5.5, 14.9], [-4.76, -8.25, 15.87], [-2.38, -6.88, 16.85], [-4.76, -8.25, 18.79], [-2.38, -6.88, 19.76], [-4.76, -5.5, 20.74], [-2.38, -6.88, 22.68], [-4.76, -5.5, 23.65], [-4.75, -8.26, 24.7], [-4.71, -5.54, 26.64], [-4.63, -8.26, 27.94], [-2.1, -6.95, 28.4], [-7.14, -4.13, 7.35], [-4.76, -2.75, 8.01], [-7.14, -1.38, 9.09], [-4.76, -2.75, 10.98], [-7.15, -1.38, 11.98], [-7.15, -4.13, 12.96], [-7.15, -1.38, 14.9], [-7.15, -4.13, 15.87], [-4.76, -2.75, 16.85], [-7.15, -4.13, 18.79], [-4.76, -2.75, 19.76], [-7.15, -1.38, 20.74], [-4.76, -2.75, 22.68], [-7.15, -1.38, 23.65], [-7.14, -4.13, 24.68], [-7.17, -1.38, 26.63], [-7.23, -4.12, 27.74], [-4.73, -2.94, 28.3], [0.0, -8.25, 7.35], [-7.15, -6.88, 8.01], [0.0, -5.5, 9.09], [-7.14, -6.88, 10.98], [0.0, -5.5, 11.98], [0.0, -8.25, 12.96], [0.0, -5.5, 14.9], [0.0, -8.25, 15.87], [-7.15, -6.88, 16.85], [0.0, -8.25, 18.79], [-7.15, -6.88, 19.76], [0.0, -5.5, 20.74], [-7.15, -6.88, 22.68], [0.0, -5.5, 23.65], [0.0, -8.26, 24.54], [0.02, -5.47, 26.55], [0.11, -8.26, 27.4], [-7.12, -6.86, 28.24], [-2.38, -4.13, 7.35], [-0.0, -2.75, 8.01], [-2.38, -1.38, 9.09], [0.0, -2.75, 10.98], [-2.38, -1.38, 11.98], [-2.38, -4.13, 12.96], [-2.38, -1.38, 14.9], [-2.38, -4.13, 15.87], [0.0, -2.75, 16.85], [-2.38, -4.13, 18.79], [0.0, -2.75, 19.76], [-2.38, -1.38, 20.74], [0.0, -2.75, 22.68], [-2.38, -1.38, 23.65], [-2.37, -4.12, 24.64], [-2.47, -1.35, 26.6], [-2.29, -4.14, 27.64], [-0.1, -2.46, 28.42], [-4.76, -0.0, 7.35], [-0.0, -11.0, 8.01], [-2.38, -9.63, 9.09], [0.0, -11.0, 10.98], [-2.38, -9.63, 11.98], [-2.38, -12.38, 12.96], [-2.38, -9.63, 14.9], [-2.38, -12.38, 15.87], [0.0, -11.0, 16.85], [-2.38, -12.38, 18.79], [0.0, -11.0, 19.76], [-2.38, -9.63, 20.74], [0.0, -11.0, 22.68], [-2.38, -9.63, 23.65], [-4.78, -0.0, 24.7], [-2.35, -9.68, 26.64], [-4.81, -0.03, 27.98], [0.08, -10.9, 28.43], [-9.53, -0.0, 7.35], [-4.76, -11.0, 8.01], [-7.14, -9.63, 9.09], [-4.76, -11.0, 10.98], [-7.15, -9.63, 11.98], [0.0, 0.0, 12.96], [-7.15, -9.63, 14.9], [0.0, 0.0, 15.87], [-4.76, -11.0, 16.85], [0.0, 0.0, 18.79], [-4.76, -11.0, 19.76], [-7.15, -9.63, 20.74], [-4.76, -11.0, 22.68], [-7.15, -9.63, 23.65], [2.37, -12.38, 24.5], [-7.06, -9.58, 26.53], [2.29, -12.3, 27.33], [-4.92, -11.07, 28.26], [0.28, -8.42, 40.5], [-0.19, -10.9, 40.63], [1.12, -10.28, 38.54], [-1.03, -9.04, 38.59], [0.28, -8.42, 36.59], [-0.19, -10.9, 36.58], [1.13, -10.28, 34.54], [-1.02, -9.04, 34.59], [0.25, -8.45, 32.57], [-0.23, -10.92, 32.6], [1.06, -10.33, 30.74], [-1.02, -9.04, 30.51], [-1.38, -4.71, 40.5], [-1.86, -7.18, 40.63], [-0.55, -6.57, 38.54], [-2.69, -5.33, 38.59], [-1.38, -4.71, 36.59], [-1.86, -7.18, 36.58], [-0.54, -6.58, 34.55], [-2.69, -5.34, 34.58], [-1.42, -4.73, 32.58], [-1.88, -7.19, 32.59], [-0.61, -6.61, 30.66], [-2.72, -5.3, 30.56], [-3.05, -1.0, 40.5], [-3.53, -3.47, 40.63], [-2.22, -2.85, 38.54], [-4.36, -1.62, 38.59], [-3.05, -1.0, 36.59], [-3.53, -3.47, 36.58], [-2.22, -2.88, 34.57], [-4.36, -1.62, 34.58], [-3.06, -0.98, 32.6], [-3.5, -3.45, 32.56], [-2.19, -2.9, 30.43], [-4.33, -1.57, 30.64], [-2.34, -9.66, 40.5], [-2.81, -12.14, 40.63], [-1.5, -11.52, 38.54], [-3.65, -10.28, 38.59], [-2.34, -9.66, 36.59], [-2.81, -12.14, 36.58], [-1.52, -11.52, 34.59], [-3.65, -10.28, 34.57], [-2.33, -9.64, 32.59], [-2.81, -12.13, 32.54], [-1.45, -11.5, 30.52], [-3.59, -10.23, 30.63], [-4.0, -5.95, 40.5], [-4.48, -8.42, 40.63], [-3.17, -7.8, 38.54], [-5.31, -6.57, 38.59], [-4.0, -5.95, 36.59], [-4.48, -8.42, 36.58], [-3.19, -7.81, 34.58], [-5.32, -6.56, 34.57], [-4.01, -5.93, 32.57], [-4.5, -8.42, 32.54], [-3.16, -7.77, 30.59], [-5.3, -6.54, 30.56], [-5.67, -2.23, 40.5], [-6.15, -4.71, 40.63], [-4.84, -4.09, 38.54], [-6.98, -2.85, 38.59], [-5.67, -2.23, 36.59], [-6.15, -4.71, 36.58], [-4.84, -4.1, 34.56], [-6.98, -2.84, 34.58], [-5.66, -2.23, 32.59], [-6.18, -4.71, 32.54], [-4.84, -4.03, 30.68], [-6.99, -2.8, 30.5], [-4.96, -10.9, 40.5], [-7.81, -1.0, 40.63], [-6.5, -0.38, 38.54], [-6.27, -11.52, 38.59], [-4.96, -10.9, 36.59], [-7.82, -1.0, 36.58], [-6.49, -0.38, 34.57], [-6.26, -11.51, 34.57], [-4.93, -10.88, 32.58], [-7.76, -0.96, 32.54], [-6.47, -0.26, 30.49], [-6.33, -11.55, 30.59], [-6.62, -7.18, 40.5], [-7.1, -9.66, 40.63], [-5.79, -9.04, 38.54], [-7.94, -7.8, 38.59], [-6.62, -7.18, 36.59], [-7.1, -9.66, 36.58], [-5.78, -9.04, 34.57], [-7.93, -7.8, 34.57], [-6.6, -7.17, 32.59], [-7.05, -9.65, 32.54], [-5.73, -9.05, 30.42], [-7.96, -7.86, 30.64], [-8.29, -3.47, 40.5], [0.76, -5.95, 40.63], [-7.46, -5.33, 38.54], [-0.07, -4.09, 38.59], [-8.29, -3.47, 36.59], [0.76, -5.95, 36.58], [-7.46, -5.3, 34.56], [-0.07, -4.09, 34.57], [-8.26, -3.46, 32.57], [0.78, -5.95, 32.54], [-7.43, -5.35, 30.45], [-0.06, -4.16, 30.65], [1.95, -12.14, 40.5], [-0.91, -2.23, 40.63], [-9.13, -1.61, 38.54], [-1.74, -0.38, 38.59], [1.95, -12.13, 36.59], [-0.91, -2.23, 36.58], [-9.12, -1.6, 34.55], [-1.74, -0.38, 34.59], [1.94, -12.17, 32.58], [-0.95, -2.27, 32.58], [-9.14, -1.66, 30.75], [-1.72, -0.43, 30.57]], "largest_force_eV_per_A": 0.02}, "notes_on_the_results": {"warnings": ["r²SCAN all but closes Mg₂Sn's gap, so its edges are less sure.", "The Fermi level has reached r²SCAN's own conduction band, whose carriers hold it back, so the barriers are less sure. The edges are read just behind the relaxed atoms.", "A negative barrier's size isn't reliable, since the edges were corrected after the charge had settled, and the k-mesh misses the band's extremum. It means that there is little or no barrier, and that the other is about the gap."]}, "run_times": ["structure search with the learned potential PET-MAD and D3 (228 atoms): 230 s on 16 vCPUs (Intel Xeon).", "r²SCAN+rVV10 potentials and edges of a bulk crystal in our DFT code (3 atoms): 4 s on 16 vCPUs (AMD EPYC).", "HSE06 band edges of a bulk crystal in our DFT code (3 atoms): 6 s on 16 vCPUs (AMD EPYC).", "r²SCAN+rVV10 relaxation of a slab in our DFT code, 3 runs (108 to 228 atoms): 139 to 583 s each on 16 vCPUs (AMD EPYC).", "r²SCAN+rVV10 single point of a slab in our DFT code (228 atoms): 935 s on 60 vCPUs (Intel Xeon).", "r²SCAN+rVV10 single point of a slab in our DFT code, 2 runs (108 to 120 atoms): 151 to 242 s each on 16 vCPUs (AMD EPYC)."]}